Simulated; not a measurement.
{"reaction": "Rh(acac)(CO) + SiH4 → RhH(SiH3)(acac)(CO)", "what": "Oxidative addition in the gas: the metal inserts into the Si–H bond of SiH4.", "abbreviations": {"acac": "acetylacetonate, C5H7O2"}, "about": "One reaction of two uncharged molecules in the gas. The first is a precursor for atomic layer or chemical vapour deposition, a fragment of one or the product of its earlier exchanges, and the other a co-reactant, etchant, by-product or radical that it may meet. Such reactions run where doses overlap, and are only analogues of those on a surface. The reaction was listed by rule, so the same pair may react faster in another way, and its molecules may never have been made. Each is taken as a monomer, though some, such as BH3 and many of Al's, dimerise. Formulas show which atoms are joined, and no multiple bonds.", "method": {"program": "PySCF 2.15.1, in Gaussian basis sets with density fitting. Elements beyond Kr have scalar-relativistic core potentials, and lighter ones no relativity.", "search": "The learned potential OrbMol-v2 searched each molecule's shapes, conformers and spins. It sought the path from random guesses with the bonds half made, and by drawing the free molecules together, and followed each saddle down on both sides. Isomers of one complex are taken to interconvert freely.", "structures": "The lowest few forms of each molecule and the lowest path's saddles were relaxed in ωB97X-D3(BJ), in def2-TZVP with def2-SVP on C and H. So were that path's intermediates, and the reactants' complex and the deepest one where the potential binds them by over 34 kJ/mol, in one whole spin. That functional also gave the harmonic vibrations (by finite differences), the dipoles, the Mayer bond orders and the Hirshfeld charges, whose free atoms are spherical, spin-restricted Hartree–Fock ones.", "energies": "Single points on those structures in def2-TZVPD, with no counterpoise correction. ωB97M-V is the main method, and each molecule has the spin that is lowest in it. Open shells are unrestricted, and so is a singlet saddle, pair's complex or molecule with a partly filled d shell, where ωB97X-D3(BJ) finds that lower. Those states were tested for stability only in that functional, from which the others start. The d⁰ molecules of Cr, Ru and Os were tested too, unless a doubt says otherwise, but are taken as open shells only where all four functionals prefer that by 8 kJ/mol or more, since exact exchange favours it. Other singlet molecules are restricted and untested. r²SCAN has no exact exchange, and usually puts barriers too low. Spin–orbit coupling is left out, but for the levels of free O, OH and halogen atoms, which are from separate first-order PBE0 runs in our DFT code.", "thermal_terms": "Ideal gases at 1 bar, of rigid rotors with unscaled harmonic vibrations, each in one conformer. The entropy of modes under about 100 cm⁻¹ is damped by Grimme's formula. All the methods share these terms.", "rates": "Transition-state theory from the free reactants over each saddle, with Eckart's tunnelling. That is in series with their meeting, as hard spheres 5 Å across, and with the products' parting, by detailed balance with such a meeting (or for a single product, with its falling apart at kT/h). They're forward rates, in the limit of high pressure, with any complex in a steady state. An error of 10 kJ/mol changes one eightfold at 300 °C. The shared entropies' error can be tenfold too, and isn't in the spread."}, "known_errors": ["Against measurements on small molecules, ωB97M-V missed three of our five marks. Its reaction enthalpies are off by 7 kJ/mol on average (8%) in 27 cases with no transition metal, which passed, and by 20 (24%) in 14 with one, which missed. Its 16 rates of abstraction are off threefold on average, which passed. Its 12 other rates are off twentyfold, and their changes between like cases by 106%, which missed. The worst are its only two of transition metals: Ti(NMe2)4 with NH3 is ten million times too slow, for no known reason, and Fe(CO)4 with H2, which changes spin, 20,000 times too fast. Its 20 activation energies are off by 7 kJ/mol (42%), which missed. In that order CCSD(T), which lacks that Ti case, is off by 6%, 16%, elevenfold, eightfold and 21%. Four more cases have no calculated rate. Nearly all the rates are of silanes and germanes, and none is of Mo, W, Ru, Rh or Ir, nor of an exchange between centres, a silylation, an addition to an oxo or a transfer of O.", "In 47 random cases with a rate, most of them small, a separate search from other random starts gave one over ten times higher in 1 (2%), by 300,000 times, and over ten times lower in 2.", "DFT refines only the potential's lowest saddle for a stage, unless that fails. "], "molecules": {"Rh(acac)(CO)": {"spin": "singlet", "other_spins_over_it_kJ_mol": {"triplet": {"ωB97M-V": 34.5, "PW6B95-D3(BJ)": 41.9, "PBE0-D3(BJ)": 36.0, "r²SCAN-D4": 41.9}}, "charges_e": ["Rh +0.26"], "dipole_D": 2.96, "symmetry_number": 1}, "SiH4": {"spin": "singlet", "reacting_bonds": ["Si–H 1.48 Å, order 0.96"], "charges_e": ["Si +0.29"], "dipole_D": 0.0, "symmetry_number": 12}, "RhH(SiH3)(acac)(CO)": {"spin": "singlet", "reacting_bonds": ["Rh–Si 2.29 Å, order 0.93", "Rh–H 1.57 Å, order 0.70"], "charges_e": ["Rh +0.27"], "dipole_D": 2.94, "symmetry_number": 1}}, "the_parted_bond_in_the_product": "Si–H 1.94 Å, order 0.27", "reaction_enthalpy_at_298_K_kJ_mol": {"ωB97M-V": -156.5, "PW6B95-D3(BJ)": -153.2, "PBE0-D3(BJ)": -167.9, "r²SCAN-D4": -181.9, "range": "28.7 kJ/mol, 17% of their mean size", "signs": "agree"}, "of_which_zero_point_kJ_mol": 8.6, "reaction_entropy_at_298_K_J_mol_K": -141.5, "ωB97M-V_reaction_free_energy_at_1_bar_kJ_mol": {"100 °C": -103.3, "200 °C": -88.6, "300 °C": -74.1, "400 °C": -59.7}, "paths": [{"whole_spin": "singlet", "tries": 72, "path": "The lowest found. A lower one may exist.", "stages": [{"no_barrier": "On the potential the free reactants can fall together into the product with no barrier. ωB97X-D3(BJ) single points at 22 places on that approach, from +3 to -178 kJ/mol over those molecules in their lowest spins, show none over 4 kJ/mol, though one between two of them wouldn't show, and that functional and basis tend to bind more than ωB97M-V does."}]}], "rates": {"no_saddle": "The methods enter only by the reaction's free energy, so their agreement says nothing of the rate's error.", "°C": [100, 200, 300, 400], "log10_rate_constant_cm3_per_molecule_and_s": {"hard spheres": [-9.4, -9.3, -9.3, -9.3]}, "ωB97M-V_log10_chance_per_collision": [0.0, 0.0, 0.0, 0.0], "ωB97M-V_limited_at_300_°C_by": "the reactants' meeting, so this is only a ceiling, and the need to line up can make the real rate far lower"}, "doubts": ["A single product has to lose its energy in collisions, so at a reactor's low pressure the rate can be far lower, or the product may fall apart in another way."], "notes_on_the_results": {"doubts": ["In the product the parted bond is only 0.46 Å longer than it was, so some of it remains, as a bridge or as in a σ complex."]}, "run_times": ["search over shapes, conformers and spins, with the learned potential OrbMol-v2, 3 runs (5 to 22 atoms): 13 to 89 s each on 4 vCPUs (Intel Xeon).", "ωB97X-D3(BJ) relaxations and vibrations, and single points in four functionals, in PySCF (17 atoms): 3,216 s on 8 vCPUs (AMD EPYC).", "ωB97X-D3(BJ) relaxations and vibrations, and single points in four functionals, in PySCF (5 atoms): 24 s on 4 vCPUs (AMD EPYC).", "ωB97X-D3(BJ) relaxations and vibrations, and single points in four functionals, in PySCF (22 atoms): 1,997 s on 16 vCPUs (AMD EPYC).", "search for a reaction's path, with the learned potential OrbMol-v2 (22 atoms): 437 s on 16 vCPUs (AMD EPYC).", "ωB97X-D3(BJ) single points along a path, in PySCF (22 atoms): 730 s on 16 vCPUs (AMD EPYC)."]}